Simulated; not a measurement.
{"series": "Pairs of a vacancy of O with a defect on a site of O in zircon-type ZrSiO4, at the charge +1", "what_changes": "the partner", "about": "These values are gathered from the members' own records, and the series may have further members that aren't given here. A pair of members is compared in the methods that have both. The methods disagree on it if two put it in opposite orders, each by more than any stated margin, and it's otherwise too close to tell if one is within that margin. Signs are counted likewise. A percentage is null where the mean size is within the margin. Agreement between methods doesn't show that they're right.", "quantities": [{"quantity": "the relaxation volume with the Fermi level tied to the conduction band's edge, in Å³", "methods_and_checks": ["Plane-wave PAW DFT, from supercells' stresses, with each method on its own lattice. Against measurements, and as a share of their mean size, HSE06 missed the volumes of 12 dopants in Si, Ge, GaAs and diamond by 20% on average, the pressure shifts of 16 levels in Si, Ge, GaAs and InP by 19%, and the traceless dipoles of 6 defects in Si and diamond by 26%, with every clear sign right. Most of those levels' shifts are largely the band's own. No other host was checked, and so no oxide or nitride."], "members": [{"member": "F on a site of O", "HSE06": 1.8, "DD-r²SCAN": 1.6, "r²SCAN": 1.8}, {"member": "a vacancy of O", "HSE06": 1.7, "DD-r²SCAN": 1.7, "r²SCAN": 1.8}], "agreement": {"margin": 0.7, "all methods": {"on_each_member's_sign": {"agree": 2, "disagree": 0}, "on_each_pair's_order": {"agree": 0, "disagree": 0, "too_close_to_tell": 1}}, "DD-r²SCAN against HSE06": {"on_each_member's_sign": {"agree": 2, "disagree": 0}, "on_each_pair's_order": {"agree": 0, "disagree": 0, "too_close_to_tell": 1}, "mean_difference": -0.1, "mean_absolute_difference_as_percent_of_the_mean_size": 5.7, "mean_absolute_difference_in_changes_between_members_as_percent_of_their_mean_size": null}, "r²SCAN against HSE06": {"on_each_member's_sign": {"agree": 2, "disagree": 0}, "on_each_pair's_order": {"agree": 0, "disagree": 0, "too_close_to_tell": 1}, "mean_difference": 0.05, "mean_absolute_difference_as_percent_of_the_mean_size": 2.9, "mean_absolute_difference_in_changes_between_members_as_percent_of_their_mean_size": null}}}]}